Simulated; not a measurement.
{"material": "I4/mmm Sr₂TiO₄(001) on P-4m2 InGaP₂(100) [zincblende (110)]", "family": "junctions of semiconductors and insulators", "design": {"substrate": "InGaP2", "film": "Sr2TiO4", "fit": 1}, "method": "One abrupt interface between two stoichiometric slabs in vacuum, at 0 K, with the film strained to the substrate. Indices are on the axes of each space group's standard setting. Each crystal was relaxed beforehand in r²SCAN+rVV10 in VASP. The learned potential PET-MAD ranked its faces and endings, and with D3 chose the arrangement, and but for magnetic metals and some other magnets set the film's thinning and inner displacements and each slab's far face, which DFT holds as they are. r²SCAN+rVV10 in our DFT code (PAW, 480 eV, dipole correction) relaxed up to 6 Å on each side of the interface, and the same atoms of each slab alone, for up to three pairs of endings. The values are those of the pair with the highest work of separation less the cost of its two cuts, which is the potential's less what the bare slabs gain in DFT. Band edges are those of the unstrained bulk crystals in HSE06, plus any spin–orbit shift from r²SCAN in VASP, lined up by the atoms' potentials in each slab's middle, and followed to the interface along any field there.", "check_against_measurements": {"summary": "The valence offsets were compared with published measurements on 103 pairs, whatever face was measured, and the conduction offsets on 40, many of them derived from measured gaps. They were 0.91 and 0.93 eV off (root mean square). Half of the valence offsets were within 0.38 eV, but 19 missed by over 1 eV, and the worst by 3.9 eV. Sorted afterwards, those with a face that is said to be made neutral by a partly filled plane, or with a warning of a field, did no better than predicting no change, and those with a gap of over 6 eV were about 1.2 eV off. The work and the dipole are unchecked. About a fifth of the library was added after this comparison: most of its magnets, ordered alloys and semimetals, every crystal of over 24 atoms, and those with Pr, Nd or a noble gas.", "properties": {"valence offset": {"bar": "missed, with a mean error in a change of 0.92 eV, against a bar of 0.35 and 1.76 for predicting no change", "least_change_taken_as_resolved": "0.95 eV"}, "conduction offset": {"bar": "missed, with a mean error in a change of 0.70 eV, against a bar of 0.35 and 1.42 for predicting no change", "least_change_taken_as_resolved": "0.95 eV"}}}, "known_limit": "Our DFT code often warns that a k-mesh, which is shifted off Γ, lacks the crystal's symmetry. For 107 bulk crystals with that warning, the HSE06 gaps were within 0.1 eV of VASP's. Its effect on the slabs is untested.", "warnings": ["Under this face, InGaP₂'s ordered cell has planes with unlike shares of In and Ga, where a random alloy's are alike. So its bare levels and the values belong to this ordering and ending, and needn't be the alloy's.", "InGaP₂ is a small ordered cell, which stands for a crystal whose mixed atoms are usually disordered. Its gap and band edges may differ from a random one's by a few tenths of an eV.", "Nothing tests how far the two crystals would react in time, or whether this interface could be grown. Other faces, endings or oxygen contents can give very different values."], "substrate": {"formula": "InGaP2", "space_group": "P-4m2", "lattice_lengths_A": [3.985, 3.985, 5.709], "face": "(100)", "cells_in_the_ending": 1, "outer_planes_before_relaxing": "InP, GaP at 2.0 Å", "on_the_relaxed_bare_face": "each element's outermost atom lies at a depth of 0.0 Å for P, 0.6 Å for In and 2.1 Å for Ga", "hse06_gap_eV": 1.78, "r2scan_rvv10_gap_without_spin_orbit_coupling_eV": 1.39, "spin_orbit_coupling_included": true, "bare_ionisation_energy_eV": 5.42, "bare_electron_affinity_eV": 3.64}, "film": {"formula": "Sr2TiO4", "space_group": "I4/mmm", "lattice_lengths_A": [3.881, 3.881, 12.579], "face": "(001)", "cells_in_the_ending": 1, "outer_planes_before_relaxing": "SrO, TiO₂ at 2.0 Å", "on_the_relaxed_bare_face": "each element's outermost atom lies at a depth of 0.0 Å for O, 0.2 Å for Sr and 1.9 Å for Ti", "note": "The lattice lengths are the unstrained crystal's, and the bare levels the strained film's.", "hse06_gap_eV": 3.53, "r2scan_rvv10_gap_without_spin_orbit_coupling_eV": 2.43, "spin_orbit_coupling_included": true, "bare_ionisation_energy_eV": 4.85, "bare_electron_affinity_eV": 1.32}, "fit": "3 cells of Sr₂TiO₄(001) on 2 of InGaP₂(100), with [010] along [010], in 45.5 Å² and 111 atoms; the film is strained by +2.7% and −1.9% in the plane and +0.0% along its normal", "values": {"valence_offset_eV": -1.88, "conduction_offset_eV": -0.13, "work_of_separation_J_per_m2": 0.82, "shortest_distance_across_A": 2.15, "interface_dipole_eV": -2.45, "alignment": "between types I and II, as the two conduction edges are nearly level"}, "standard_errors": {"work_of_separation_J_per_m2": 0.01, "valence_offset_eV": 0.19, "conduction_offset_eV": 0.19, "interface_dipole_eV": 0.36, "shortest_distance_across_A": 0.14}, "definitions": {"valence_offset_eV": "The film's valence edge less the substrate's.", "conduction_offset_eV": "The film's conduction edge less the substrate's.", "work_of_separation_J_per_m2": "The energy to part the interface into two relaxed slabs, with the film still strained.", "shortest_distance_across_A": "The shortest distance between an atom of the substrate and one of the film.", "interface_dipole_eV": "How far joining raises the film's levels against the substrate's, from where a common vacuum level puts them.", "standard_errors": "Rough allowances for tied endings, a field in a slab, charge in r²SCAN's bands or a semimetal's gap on the k-mesh. They aren't statistical, and leave out the method's own error."}, "search": ["the learned potential PET-MAD, with D3's dispersion, relaxed 32 placings of 2 pairs of endings, and has a work of separation of 0.85 J/m² for this one", "InGaP₂ ends, before relaxing and in one cell of its face, in InP, GaP at 2.0 Å", "Sr₂TiO₄ ends, before relaxing and in one cell of its face, in SrO, TiO₂ at 2.0 Å", "InGaP₂'s indices are on its ordered cell's axes, and its (100) is the (110) face of its parent zincblende"], "other_endings": ["in the same DFT with InGaP₂ ending in GaP, InP at 2.0 Å, which ranks 0.02 J/m² behind: valence offset −2.26 eV, conduction offset −0.50 eV, dipole −3.17 eV and work of separation 0.80 J/m², with a bare ionisation energy of 5.76 eV for InGaP₂ and O–Ga nearest across (its joined cell's furthest atom, of O, moved 0.91 Å; less sure, for the start of a reaction or of mixing)", "another pair of endings ties with the first, in this ranking or in the potential's alone, so its values could have come first"], "bonding": "shortest distance across 2.15 Å (O–In, the film's atom first); contacts within 1.17 times their covalent radii and 0.7 Å of both atoms' shortest: O–In 2.2 per nm² at 2.15 Å, Sr–P 6.6 per nm² at 2.92–3.39 Å, Sr–In 4.4 per nm² at 3.87 Å", "structure": {"cell_A": [[3.985, 0.0, 0.0], [0.0, 11.418, 0.0], [0.0, 0.0, 56.0]], "symbols": "Ga P In P Ga P In P Ga P In P Ga P In P Ga P In P Ga P In P Ga P In P Ga P In P Ga P In P Ga P In P Ga P In P Ga P In P O Sr Ti O O Sr O O Sr Ti O O Sr O O Sr Ti O O Sr O O Sr Ti O O Sr O O Sr Ti O O Sr O O Sr Ti O O Sr O O Sr Ti O O Sr O O Sr Ti O O Sr O O Sr Ti O O Sr O", "substrate_atoms": 48, "positions_from_the_learned_potential_A": [[1.99, 2.5, 8.01], [3.98, 1.45, 7.32], [0.0, 0.02, 9.46], [1.99, 4.18, 9.63], [1.99, 2.84, 11.6], [0.0, 1.52, 11.54], [0.0, 0.0, 13.56], [1.99, 4.16, 13.56], [1.99, 2.85, 15.55], [0.0, 1.55, 15.55], [0.0, 0.0, 17.55], [1.99, 4.16, 17.55], [1.99, 2.85, 19.54], [0.0, 1.55, 19.54], [0.0, 0.0, 21.53], [1.99, 4.16, 21.53], [1.99, 2.85, 23.52], [0.0, 1.55, 23.52], [3.98, 11.38, 25.47], [1.99, 4.22, 25.45], [1.99, 2.93, 27.4], [3.98, 1.61, 27.41], [3.97, 11.17, 29.02], [1.99, 4.02, 29.41], [1.99, 8.21, 8.01], [3.98, 7.16, 7.32], [0.0, 5.73, 9.46], [1.99, 9.89, 9.63], [1.99, 8.55, 11.6], [0.0, 7.23, 11.54], [0.0, 5.71, 13.56], [1.99, 9.87, 13.56], [1.99, 8.56, 15.55], [0.0, 7.26, 15.55], [0.0, 5.71, 17.55], [1.99, 9.87, 17.55], [1.99, 8.56, 19.54], [0.0, 7.26, 19.54], [0.0, 5.71, 21.53], [1.99, 9.87, 21.53], [1.99, 8.56, 23.52], [0.0, 7.26, 23.52], [3.98, 5.77, 25.6], [1.99, 9.82, 25.53], [1.99, 8.52, 27.54], [3.98, 7.23, 27.71], [3.98, 5.5, 29.67], [1.98, 9.81, 29.56], [3.97, 9.51, 48.68], [1.99, 7.61, 48.51], [0.0, 9.51, 46.75], [1.98, 9.51, 46.74], [3.97, 7.61, 46.72], [1.99, 7.61, 44.89], [3.97, 9.51, 44.74], [1.99, 7.6, 42.43], [3.98, 9.51, 42.27], [1.99, 7.6, 40.44], [3.98, 7.6, 40.44], [1.99, 9.51, 40.44], [3.98, 9.51, 38.61], [1.99, 7.6, 38.45], [3.98, 9.38, 36.2], [1.98, 7.69, 35.97], [3.98, 9.51, 34.13], [2.0, 9.51, 34.19], [0.01, 7.58, 34.08], [1.98, 7.65, 32.21], [3.98, 5.94, 31.76], [3.97, 5.7, 48.68], [1.99, 3.8, 48.51], [0.0, 5.71, 46.75], [1.98, 5.7, 46.74], [3.97, 3.8, 46.72], [1.99, 3.8, 44.89], [3.97, 5.7, 44.74], [1.99, 3.8, 42.43], [3.98, 5.7, 42.27], [1.99, 3.8, 40.44], [3.98, 3.8, 40.44], [1.99, 5.7, 40.44], [3.98, 5.7, 38.61], [1.99, 3.8, 38.45], [3.98, 5.66, 36.05], [1.98, 3.72, 35.97], [3.95, 5.72, 34.21], [2.0, 5.71, 34.03], [0.01, 3.84, 33.93], [1.99, 3.74, 32.32], [3.98, 1.7, 32.24], [3.97, 1.89, 48.68], [1.99, 11.42, 48.51], [0.0, 1.9, 46.75], [1.98, 1.9, 46.74], [3.97, 11.41, 46.72], [1.99, 11.41, 44.89], [3.97, 1.9, 44.74], [1.99, 11.41, 42.43], [3.98, 1.89, 42.27], [1.99, 11.41, 40.44], [3.98, 11.41, 40.44], [1.99, 1.89, 40.44], [3.98, 1.89, 38.61], [1.99, 11.41, 38.45], [3.98, 2.06, 36.15], [1.99, 11.41, 35.99], [3.98, 1.87, 34.1], [1.99, 1.89, 34.16], [0.0, 11.41, 34.36], [1.99, 11.37, 32.33], [0.0, 9.63, 32.31]], "relaxed_positions_A": [[1.99, 2.5, 8.01], [3.98, 1.45, 7.32], [0.0, 0.02, 9.46], [1.99, 4.18, 9.63], [1.99, 2.84, 11.6], [0.0, 1.52, 11.54], [0.0, 0.0, 13.56], [1.99, 4.16, 13.56], [1.99, 2.85, 15.55], [0.0, 1.55, 15.55], [0.0, 0.0, 17.55], [1.99, 4.16, 17.55], [1.99, 2.85, 19.54], [0.0, 1.55, 19.54], [0.0, 0.0, 21.53], [1.99, 4.16, 21.53], [1.99, 2.85, 23.52], [0.0, 1.55, 23.52], [3.98, 11.38, 25.47], [1.99, 4.22, 25.45], [1.99, 2.91, 27.4], [3.98, 1.6, 27.42], [3.98, 11.16, 29.03], [1.99, 3.99, 29.42], [1.99, 8.21, 8.01], [3.98, 7.16, 7.32], [0.0, 5.73, 9.46], [1.99, 9.89, 9.63], [1.99, 8.55, 11.6], [0.0, 7.23, 11.54], [0.0, 5.71, 13.56], [1.99, 9.87, 13.56], [1.99, 8.56, 15.55], [0.0, 7.26, 15.55], [0.0, 5.71, 17.55], [1.99, 9.87, 17.55], [1.99, 8.56, 19.54], [0.0, 7.26, 19.54], [0.0, 5.71, 21.53], [1.99, 9.87, 21.53], [1.99, 8.56, 23.52], [0.0, 7.26, 23.52], [3.98, 5.77, 25.6], [1.99, 9.83, 25.52], [1.99, 8.53, 27.54], [3.98, 7.22, 27.71], [3.98, 5.48, 29.68], [1.99, 9.79, 29.58], [3.96, 9.52, 48.68], [1.99, 7.62, 48.51], [0.0, 9.52, 46.75], [1.97, 9.52, 46.74], [3.97, 7.62, 46.72], [1.99, 7.62, 44.89], [3.97, 9.52, 44.74], [1.98, 7.62, 42.43], [3.98, 9.52, 42.27], [1.98, 7.62, 40.44], [3.98, 7.62, 40.44], [1.98, 9.52, 40.44], [3.98, 9.52, 38.61], [1.98, 7.62, 38.45], [3.98, 9.4, 36.2], [1.98, 7.7, 35.98], [3.97, 9.52, 34.14], [1.99, 9.52, 34.19], [0.01, 7.59, 34.09], [1.98, 7.66, 32.21], [3.98, 5.95, 31.77], [3.96, 5.71, 48.68], [1.99, 3.81, 48.51], [0.0, 5.72, 46.75], [1.97, 5.71, 46.74], [3.97, 3.81, 46.72], [1.99, 3.81, 44.89], [3.97, 5.71, 44.74], [1.98, 3.81, 42.43], [3.98, 5.71, 42.27], [1.98, 3.81, 40.44], [3.98, 3.81, 40.44], [1.98, 5.71, 40.44], [3.98, 5.71, 38.61], [1.98, 3.81, 38.45], [3.98, 5.68, 36.08], [1.98, 3.73, 35.98], [3.95, 5.72, 34.23], [2.0, 5.72, 34.06], [0.01, 3.85, 33.96], [1.99, 3.75, 32.33], [3.98, 1.72, 32.26], [3.96, 1.91, 48.68], [1.99, 11.43, 48.51], [0.0, 1.91, 46.75], [1.97, 1.91, 46.74], [3.97, 11.42, 46.72], [1.99, 11.42, 44.89], [3.97, 1.91, 44.74], [1.98, 11.42, 42.43], [3.98, 1.91, 42.27], [1.98, 11.42, 40.44], [3.98, 11.42, 40.44], [1.98, 1.91, 40.44], [3.98, 1.91, 38.61], [1.98, 11.42, 38.45], [3.98, 2.06, 36.17], [1.99, 11.41, 36.0], [3.98, 1.88, 34.12], [1.99, 1.91, 34.17], [0.0, 11.42, 34.36], [1.99, 11.39, 32.34], [0.0, 9.64, 32.31]], "largest_force_eV_per_A": 0.04}, "run_times": ["structure search with the learned potential PET-MAD and D3 (111 atoms): 160 s on 16 vCPUs (Intel Xeon).", "r²SCAN+rVV10 potentials and edges of a bulk crystal in our DFT code, 2 runs (4 to 7 atoms): 4 to 5 s each on 16 vCPUs (AMD EPYC).", "HSE06 band edges of a bulk crystal in our DFT code, 2 runs (4 to 7 atoms): 5 to 8 s each on 16 vCPUs (AMD EPYC).", "r²SCAN+rVV10 relaxation of a slab in our DFT code, 5 runs (48 to 111 atoms): 45 to 451 s each on 16 vCPUs (AMD EPYC, Intel Xeon).", "r²SCAN+rVV10 single point of a slab in our DFT code, 5 runs (48 to 111 atoms): 31 to 165 s each on 16 vCPUs (AMD EPYC, Intel Xeon)."]}